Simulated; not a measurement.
{"material": "Ccce AuSn₄(001) on P-4m2 AlInAs₂(100) [zincblende (110)]", "family": "metals on semiconductors and insulators", "design": {"substrate": "AlInAs2", "film": "AuSn4", "fit": 1}, "method": "One abrupt interface between two stoichiometric slabs in vacuum, at 0 K, with the film strained to the substrate. Indices are on the axes of each space group's standard setting. Each crystal was relaxed beforehand in r²SCAN+rVV10 in VASP. The learned potential PET-MAD ranked its faces and endings, and with D3 chose the arrangement, and but for magnetic metals and some other magnets set the film's thinning and inner displacements and each slab's far face, which DFT holds as they are. r²SCAN+rVV10 in our DFT code (PAW, 480 eV, dipole correction) relaxed up to 6 Å on each side of the interface, and the same atoms of each slab alone, for up to three pairs of endings. The values are those of the pair with the highest work of separation less the cost of its two cuts, which is the potential's less what the bare slabs gain in DFT. Band edges are those of the unstrained bulk crystals in HSE06, plus any spin–orbit shift from r²SCAN in VASP, lined up by the atoms' potentials in each slab's middle, and followed to the interface along any field there.", "check_against_measurements": {"summary": "The barriers were compared with published measurements on 249 pairs, whatever face was measured and with a pair's two barriers related by its measured gap, and were 0.45 eV off for electrons and 0.53 for holes (root mean square), with the largest misses on wide gaps. Their differences between two substrates under one metal beat predicting none, though for electrons only narrowly without the gaps of over 5 eV, but those between two metals on one substrate didn't: they were 0.44 eV off against 0.38, though 70% of those measured at 0.2 eV or more had the right sign. The works were compared with those of 62 pairs, mostly from liquid drops on ceramics or glass and then raised by 28% (the median by which the solid metals' calculated surface energies exceed their liquids' measured surface tensions), and were 0.76 J/m² too high on average, most of all on nitrides, SiC and diamond, and their differences were worse than predicting none (1.04 against 0.54 J/m²). The dipole is unchecked. Where two metals' barriers were calculated to differ by 0.65 eV or more, the measured difference was typically a third of that, so a ranking of metals is the calculation's, and may not hold in real contacts. The 25 electron barriers that were calculated at 0.6 eV or less, with 1.5 eV or more for holes, were 0.5 eV too low on average. About a fifth of the library was added after this comparison: most of its magnets, ordered alloys and semimetals, every crystal of over 24 atoms, and those with Pr, Nd or a noble gas. Eleven electron barriers with those metals, seven of them Cr's, were then 0.77 eV off, or 0.43 without Cr on BN, which was 2.2 eV too low. Three more were stopped unfinished.", "properties": {"electron barrier": {"bar": "missed, with an error in a change of substrate of 0.63 eV, against a bar of 0.40 and 1.31 for predicting no change", "least_change_taken_as_resolved": "0.65 eV"}, "hole barrier": {"bar": "missed, with an error in a change of substrate of 0.80 eV, against a bar of 0.40 and 1.71 for predicting no change", "least_change_taken_as_resolved": "0.8 eV"}}, "failed": {"a barrier's change between two metals on one substrate": "an error of 0.44 eV, against a bar of 0.40 and 0.38 for predicting no change", "work of separation": "an error in a change of 1.04 J/m², against a bar of 0.45 and 0.54 for predicting no change"}}, "known_limit": "Against measurements of liquid metals on crystals with a gap, this method's works of separation did worse than predicting no change. They are those of ideal, clean faces, and can be many times the measured ones, above all on diamond, SiC and nitrides.", "warnings": ["Under this face, AlInAs₂'s ordered cell has planes with unlike shares of In and Al, where a random alloy's are alike. So its bare levels and the values belong to this ordering and ending, and needn't be the alloy's.", "AlInAs₂ is a small ordered cell, which stands for a crystal whose mixed atoms are usually disordered. Its gap and band edges may differ from a random one's by a few tenths of an eV.", "Nothing tests how far the two crystals would react in time, or whether this interface could be grown. Other faces, endings or oxygen contents can give very different values."], "substrate": {"formula": "AlInAs2", "space_group": "P-4m2", "lattice_lengths_A": [4.14, 4.14, 5.898], "face": "(100)", "cells_in_the_ending": 1, "outer_planes_before_relaxing": "AlAs, InAs at 2.1 Å", "on_the_relaxed_bare_face": "each element's outermost atom lies at a depth of 0.0 Å for As, 0.8 Å for Al and 2.2 Å for In", "hse06_gap_eV": 1.4, "r2scan_rvv10_gap_without_spin_orbit_coupling_eV": 1.22, "spin_orbit_coupling_included": true, "bare_ionisation_energy_eV": 5.45, "bare_electron_affinity_eV": 4.05}, "film": {"formula": "AuSn4", "space_group": "Ccce", "lattice_lengths_A": [6.533, 11.803, 6.516], "face": "(001)", "cells_in_the_ending": 1, "outer_planes_before_relaxing": "Sn₂, Au at 1.1 Å, Sn₂ at 2.2 Å", "on_the_relaxed_bare_face": "each element's outermost atom lies at a depth of 0.0 Å for Sn and 1.5 Å for Au", "note": "The lattice lengths are the unstrained crystal's, and the bare levels the strained film's.", "bare_work_function_eV": 4.34}, "fit": "4 cells of AuSn₄(001) on 6 of AlInAs₂(100), with [010] along [001], in 146.5 Å² and 224 atoms; the film is strained by −0.1% and −4.9% in the plane and +2.8% along its normal", "values": {"electron_barrier_eV": 0.74, "hole_barrier_eV": 0.66, "work_of_separation_J_per_m2": 0.74, "shortest_distance_across_A": 2.61, "interface_dipole_eV": -0.45}, "standard_errors": {}, "definitions": {"electron_barrier_eV": "The substrate's conduction edge less the Fermi level.", "hole_barrier_eV": "The Fermi level less the substrate's valence edge.", "work_of_separation_J_per_m2": "The energy to part the interface into two relaxed slabs, with the film still strained.", "shortest_distance_across_A": "The shortest distance between an atom of the substrate and one of the film.", "interface_dipole_eV": "How far joining raises the film's levels against the substrate's, from where a common vacuum level puts them."}, "search": ["the learned potential PET-MAD, with D3's dispersion, relaxed 32 placings of 2 pairs of endings, and has a work of separation of 0.72 J/m² for this one", "AlInAs₂ ends, before relaxing and in one cell of its face, in AlAs, InAs at 2.1 Å", "AuSn₄ ends, before relaxing and in one cell of its face, in Sn₂, Au at 1.1 Å, Sn₂ at 2.2 Å", "AlInAs₂'s indices are on its ordered cell's axes, and its (100) is the (110) face of its parent zincblende"], "other_endings": ["in the same DFT with AlInAs₂ ending in InAs, AlAs at 2.1 Å, which ranks 0.05 J/m² behind: electron barrier 0.80 eV, hole barrier 0.59 eV, dipole −0.40 eV and work of separation 0.69 J/m², with a bare ionisation energy of 5.33 eV for AlInAs₂ and Sn–As nearest across (its joined cell's furthest atom, of Sn, moved 0.79 Å)"], "bonding": "shortest distance across 2.61 Å (Au–Al, the film's atom first); contacts within 1.17 times their covalent radii and 0.7 Å of both atoms' shortest: Au–Al 0.7 per nm² at 2.61 Å, Sn–As 2.7 per nm² at 2.63–2.75 Å, Sn–Al 2.7 per nm² at 2.68–2.81 Å", "structure": {"cell_A": [[0.0, 11.796, 0.0], [-12.419, 0.0, 0.0], [0.0, 0.0, 50.4]], "symbols": "In As Al As In As Al As In As Al As In As Al As In As Al As In As Al As In As Al As In As Al As In As Al As In As Al As In As Al As In As Al As In As Al As In As Al As In As Al As In As Al As In As Al As In As Al As In As Al As In As Al As In As Al As In As Al As In As Al As In As Al As In As Al As In As Al As In As Al As In As Al As In As Al As In As Al As In As Al As In As Al As In As Al As In As Al As In As Al As In As Al As Sn Sn Au Sn Sn Sn Sn Au Sn Sn Sn Sn Au Sn Sn Sn Sn Au Sn Sn Sn Sn Au Sn Sn Sn Sn Au Sn Sn Sn Sn Au Sn Sn Sn Sn Au Sn Sn Sn Sn Au Sn Sn Sn Sn Au Sn Sn Sn Sn Au Sn Sn Sn Sn Au Sn Sn Sn Sn Au Sn Sn Sn Sn Au Sn Sn Sn Sn Au Sn Sn Sn Sn Au Sn Sn", "substrate_atoms": 144, "positions_from_the_learned_potential_A": [[-8.28, 11.36, 7.16], [-6.21, 4.08, 6.51], [-6.21, 2.95, 8.69], [-8.28, 1.6, 8.75], [-8.28, 11.78, 10.85], [-6.21, 4.27, 10.81], [-6.21, 2.95, 12.89], [-8.28, 1.6, 12.89], [-8.28, 0.0, 14.96], [-6.21, 4.3, 14.96], [-6.21, 2.95, 17.03], [-8.28, 1.6, 17.03], [-8.28, 0.0, 19.1], [-6.21, 4.3, 19.1], [-6.21, 2.95, 21.17], [-8.28, 1.6, 21.17], [-8.28, 0.0, 23.24], [-6.21, 4.3, 23.24], [-6.22, 2.91, 25.27], [-8.28, 1.57, 25.35], [-8.3, 11.7, 27.41], [-6.23, 4.29, 27.29], [-6.37, 3.03, 29.36], [-8.39, 1.55, 29.51], [-8.28, 5.46, 7.16], [-6.21, 9.97, 6.51], [-6.21, 8.85, 8.69], [-8.28, 7.5, 8.75], [-8.28, 5.88, 10.85], [-6.21, 10.16, 10.81], [-6.21, 8.85, 12.89], [-8.28, 7.5, 12.89], [-8.28, 5.9, 14.96], [-6.21, 10.2, 14.96], [-6.21, 8.85, 17.03], [-8.28, 7.5, 17.03], [-8.28, 5.9, 19.1], [-6.21, 10.2, 19.1], [-6.21, 8.85, 21.17], [-8.28, 7.5, 21.17], [-8.28, 5.9, 23.24], [-6.21, 10.2, 23.24], [-6.2, 8.85, 25.29], [-8.28, 7.5, 25.33], [-8.22, 5.94, 27.44], [-6.14, 10.24, 27.32], [-5.94, 8.75, 29.24], [-8.16, 7.62, 29.46], [-4.14, 11.36, 7.16], [-2.07, 4.08, 6.51], [-2.07, 2.95, 8.69], [-4.14, 1.6, 8.75], [-4.14, 11.78, 10.85], [-2.07, 4.27, 10.81], [-2.07, 2.95, 12.89], [-4.14, 1.6, 12.89], [-4.14, 0.0, 14.96], [-2.07, 4.3, 14.96], [-2.07, 2.95, 17.03], [-4.14, 1.6, 17.03], [-4.14, 0.0, 19.1], [-2.07, 4.3, 19.1], [-2.07, 2.95, 21.17], [-4.14, 1.6, 21.17], [-4.14, 0.0, 23.24], [-2.07, 4.3, 23.24], [-2.04, 2.92, 25.26], [-4.12, 1.6, 25.32], [-4.09, 0.07, 27.45], [-2.05, 4.3, 27.28], [-1.93, 2.95, 29.3], [-4.16, 1.85, 29.42], [-4.14, 5.46, 7.16], [-2.07, 9.97, 6.51], [-2.07, 8.85, 8.69], [-4.14, 7.5, 8.75], [-4.14, 5.88, 10.85], [-2.07, 10.16, 10.81], [-2.07, 8.85, 12.89], [-4.14, 7.5, 12.89], [-4.14, 5.9, 14.96], [-2.07, 10.2, 14.96], [-2.07, 8.85, 17.03], [-4.14, 7.5, 17.03], [-4.14, 5.9, 19.1], [-2.07, 10.2, 19.1], [-2.07, 8.85, 21.17], [-4.14, 7.5, 21.17], [-4.14, 5.9, 23.24], [-2.07, 10.2, 23.24], [-2.11, 8.88, 25.36], [-4.14, 7.49, 25.33], [-4.13, 5.88, 27.41], [-2.13, 10.14, 27.54], [-2.23, 8.66, 29.61], [-4.17, 7.11, 29.67], [-0.0, 11.36, 7.16], [-10.35, 4.08, 6.51], [-10.35, 2.95, 8.69], [-12.42, 1.6, 8.75], [-12.42, 11.78, 10.85], [-10.35, 4.27, 10.81], [-10.35, 2.95, 12.89], [0.0, 1.6, 12.89], [0.0, 0.0, 14.96], [-10.35, 4.3, 14.96], [-10.35, 2.95, 17.03], [0.0, 1.6, 17.03], [0.0, 0.0, 19.1], [-10.35, 4.3, 19.1], [-10.35, 2.95, 21.17], [0.0, 1.6, 21.17], [0.0, 0.0, 23.24], [-10.35, 4.3, 23.24], [-10.35, 2.93, 25.28], [-12.41, 1.55, 25.35], [-0.07, 11.75, 27.46], [-10.35, 4.38, 27.29], [-10.51, 2.59, 28.88], [-0.02, 1.38, 29.66], [-0.0, 5.46, 7.16], [-10.35, 9.97, 6.51], [-10.35, 8.85, 8.69], [-12.42, 7.5, 8.75], [-12.42, 5.88, 10.85], [-10.35, 10.16, 10.81], [-10.35, 8.85, 12.89], [0.0, 7.5, 12.89], [0.0, 5.9, 14.96], [-10.35, 10.2, 14.96], [-10.35, 8.85, 17.03], [0.0, 7.5, 17.03], [0.0, 5.9, 19.1], [-10.35, 10.2, 19.1], [-10.35, 8.85, 21.17], [0.0, 7.5, 21.17], [0.0, 5.9, 23.24], [-10.35, 10.2, 23.24], [-10.36, 8.82, 25.27], [-0.03, 7.53, 25.31], [-0.04, 5.92, 27.38], [-10.38, 10.18, 27.3], [-10.3, 8.89, 29.36], [-12.38, 7.58, 29.41], [-10.64, 4.07, 43.89], [-9.77, 7.49, 43.89], [-8.65, 2.83, 42.5], [-6.47, 4.42, 41.77], [-1.52, 7.14, 41.78], [-9.71, 4.41, 40.51], [-10.68, 7.15, 40.52], [-5.54, 2.82, 39.44], [-7.63, 4.38, 38.32], [-0.34, 7.16, 38.31], [-10.73, 4.38, 37.21], [-9.66, 7.17, 37.22], [-8.65, 2.84, 36.05], [-6.6, 4.45, 35.11], [-1.5, 7.19, 35.01], [-9.45, 4.36, 33.53], [-10.76, 7.06, 33.79], [-5.45, 2.78, 33.28], [-7.08, 4.25, 31.7], [-0.57, 6.93, 31.9], [-1.33, 9.97, 43.89], [-0.46, 1.59, 43.89], [-11.76, 8.73, 42.5], [-9.58, 10.32, 41.77], [-4.62, 1.25, 41.78], [-0.4, 10.31, 40.51], [-1.37, 1.25, 40.52], [-8.64, 8.72, 39.44], [-10.73, 10.28, 38.32], [-3.45, 1.27, 38.31], [-1.42, 10.28, 37.21], [-0.34, 1.27, 37.22], [-11.8, 8.71, 35.99], [-9.79, 10.41, 35.14], [-4.37, 1.12, 35.21], [-0.29, 10.25, 33.49], [-1.49, 1.27, 33.52], [-8.66, 8.75, 33.28], [-10.38, 10.17, 31.74], [-3.98, 0.96, 31.89], [-4.43, 4.07, 43.89], [-3.56, 7.49, 43.89], [-2.44, 2.83, 42.5], [-0.26, 4.42, 41.77], [-7.73, 7.14, 41.78], [-3.51, 4.41, 40.51], [-4.47, 7.15, 40.52], [-11.75, 2.82, 39.44], [-1.42, 4.38, 38.32], [-6.55, 7.16, 38.31], [-4.52, 4.38, 37.21], [-3.45, 7.17, 37.22], [-2.37, 2.84, 36.01], [-0.34, 4.46, 35.01], [-7.5, 7.17, 35.2], [-3.36, 4.49, 33.77], [-4.45, 7.4, 33.58], [-11.7, 2.88, 32.95], [-1.37, 4.17, 31.68], [-7.04, 7.1, 31.86], [-7.54, 9.97, 43.89], [-6.67, 1.59, 43.89], [-5.55, 8.73, 42.5], [-3.37, 10.32, 41.77], [-10.83, 1.25, 41.78], [-6.61, 10.31, 40.51], [-7.58, 1.25, 40.52], [-2.43, 8.72, 39.44], [-4.52, 10.28, 38.32], [-9.66, 1.27, 38.31], [-7.63, 10.28, 37.21], [-6.55, 1.27, 37.22], [-5.44, 8.79, 36.07], [-3.29, 10.2, 34.85], [-10.77, 1.34, 35.09], [-6.52, 10.36, 33.95], [-7.66, 1.27, 33.86], [-2.46, 8.99, 32.19], [-4.93, 10.05, 31.51], [-9.8, 1.18, 31.84]], "relaxed_positions_A": [[-8.28, 11.36, 7.16], [-6.21, 4.08, 6.51], [-6.21, 2.95, 8.69], [-8.28, 1.6, 8.75], [-8.28, 11.78, 10.85], [-6.21, 4.27, 10.81], [-6.21, 2.95, 12.89], [-8.28, 1.6, 12.89], [-8.28, 0.0, 14.96], [-6.21, 4.3, 14.96], [-6.21, 2.95, 17.03], [-8.28, 1.6, 17.03], [-8.28, 0.0, 19.1], [-6.21, 4.3, 19.1], [-6.21, 2.95, 21.17], [-8.28, 1.6, 21.17], [-8.28, 0.0, 23.24], [-6.21, 4.3, 23.24], [-6.22, 2.91, 25.27], [-8.29, 1.57, 25.35], [-8.3, 11.7, 27.41], [-6.23, 4.3, 27.28], [-6.37, 3.02, 29.35], [-8.39, 1.54, 29.5], [-8.28, 5.46, 7.16], [-6.21, 9.97, 6.51], [-6.21, 8.85, 8.69], [-8.28, 7.5, 8.75], [-8.28, 5.88, 10.85], [-6.21, 10.16, 10.81], [-6.21, 8.85, 12.89], [-8.28, 7.5, 12.89], [-8.28, 5.9, 14.96], [-6.21, 10.2, 14.96], [-6.21, 8.85, 17.03], [-8.28, 7.5, 17.03], [-8.28, 5.9, 19.1], [-6.21, 10.2, 19.1], [-6.21, 8.85, 21.17], [-8.28, 7.5, 21.17], [-8.28, 5.9, 23.24], [-6.21, 10.2, 23.24], [-6.2, 8.85, 25.29], [-8.28, 7.5, 25.32], [-8.22, 5.93, 27.43], [-6.14, 10.25, 27.32], [-5.93, 8.77, 29.26], [-8.15, 7.63, 29.45], [-4.14, 11.36, 7.16], [-2.07, 4.08, 6.51], [-2.07, 2.95, 8.69], [-4.14, 1.6, 8.75], [-4.14, 11.78, 10.85], [-2.07, 4.27, 10.81], [-2.07, 2.95, 12.89], [-4.14, 1.6, 12.89], [-4.14, 0.0, 14.96], [-2.07, 4.3, 14.96], [-2.07, 2.95, 17.03], [-4.14, 1.6, 17.03], [-4.14, 0.0, 19.1], [-2.07, 4.3, 19.1], [-2.07, 2.95, 21.17], [-4.14, 1.6, 21.17], [-4.14, 0.0, 23.24], [-2.07, 4.3, 23.24], [-2.04, 2.92, 25.27], [-4.12, 1.6, 25.32], [-4.1, 0.07, 27.45], [-2.05, 4.31, 27.28], [-1.92, 2.96, 29.3], [-4.15, 1.86, 29.41], [-4.14, 5.46, 7.16], [-2.07, 9.97, 6.51], [-2.07, 8.85, 8.69], [-4.14, 7.5, 8.75], [-4.14, 5.88, 10.85], [-2.07, 10.16, 10.81], [-2.07, 8.85, 12.89], [-4.14, 7.5, 12.89], [-4.14, 5.9, 14.96], [-2.07, 10.2, 14.96], [-2.07, 8.85, 17.03], [-4.14, 7.5, 17.03], [-4.14, 5.9, 19.1], [-2.07, 10.2, 19.1], [-2.07, 8.85, 21.17], [-4.14, 7.5, 21.17], [-4.14, 5.9, 23.24], [-2.07, 10.2, 23.24], [-2.11, 8.88, 25.36], [-4.15, 7.48, 25.33], [-4.14, 5.89, 27.42], [-2.14, 10.14, 27.53], [-2.23, 8.66, 29.6], [-4.16, 7.11, 29.68], [-0.0, 11.36, 7.16], [-10.35, 4.08, 6.51], [-10.35, 2.95, 8.69], [-12.42, 1.6, 8.75], [-12.42, 11.78, 10.85], [-10.35, 4.27, 10.81], [-10.35, 2.95, 12.89], [0.0, 1.6, 12.89], [0.0, 0.0, 14.96], [-10.35, 4.3, 14.96], [-10.35, 2.95, 17.03], [0.0, 1.6, 17.03], [0.0, 0.0, 19.1], [-10.35, 4.3, 19.1], [-10.35, 2.95, 21.17], [0.0, 1.6, 21.17], [0.0, 0.0, 23.24], [-10.35, 4.3, 23.24], [-10.35, 2.93, 25.28], [-12.41, 1.55, 25.34], [-0.07, 11.76, 27.46], [-10.35, 4.38, 27.3], [-10.51, 2.58, 28.88], [-0.03, 1.38, 29.66], [-0.0, 5.46, 7.16], [-10.35, 9.97, 6.51], [-10.35, 8.85, 8.69], [-12.42, 7.5, 8.75], [-12.42, 5.88, 10.85], [-10.35, 10.16, 10.81], [-10.35, 8.85, 12.89], [0.0, 7.5, 12.89], [0.0, 5.9, 14.96], [-10.35, 10.2, 14.96], [-10.35, 8.85, 17.03], [0.0, 7.5, 17.03], [0.0, 5.9, 19.1], [-10.35, 10.2, 19.1], [-10.35, 8.85, 21.17], [0.0, 7.5, 21.17], [0.0, 5.9, 23.24], [-10.35, 10.2, 23.24], [-10.36, 8.82, 25.28], [-0.03, 7.52, 25.31], [-0.04, 5.92, 27.38], [-10.39, 10.18, 27.3], [-10.3, 8.9, 29.38], [-12.39, 7.58, 29.41], [-10.62, 4.06, 43.92], [-9.75, 7.48, 43.92], [-8.63, 2.83, 42.53], [-6.45, 4.41, 41.79], [-1.49, 7.14, 41.8], [-9.69, 4.4, 40.53], [-10.66, 7.14, 40.54], [-5.51, 2.82, 39.47], [-7.6, 4.37, 38.34], [-0.32, 7.16, 38.34], [-10.71, 4.37, 37.24], [-9.63, 7.16, 37.25], [-8.64, 2.82, 36.1], [-6.58, 4.44, 35.14], [-1.54, 7.21, 34.96], [-9.39, 4.32, 33.53], [-10.77, 7.04, 33.83], [-5.44, 2.78, 33.3], [-7.04, 4.23, 31.68], [-0.55, 6.91, 31.9], [-1.3, 9.96, 43.92], [-0.43, 1.58, 43.92], [-11.73, 8.72, 42.53], [-9.55, 10.31, 41.79], [-4.6, 1.24, 41.8], [-0.38, 10.3, 40.53], [-1.34, 1.24, 40.54], [-8.62, 8.72, 39.47], [-10.71, 10.27, 38.34], [-3.42, 1.26, 38.34], [-1.39, 10.27, 37.24], [-0.32, 1.26, 37.25], [-11.81, 8.68, 35.99], [-9.78, 10.41, 35.18], [-4.36, 1.13, 35.23], [-0.27, 10.21, 33.54], [-1.51, 1.3, 33.57], [-8.67, 8.76, 33.3], [-10.38, 10.16, 31.74], [-3.99, 0.98, 31.88], [-4.41, 4.06, 43.92], [-3.54, 7.48, 43.92], [-2.42, 2.83, 42.53], [-0.24, 4.41, 41.79], [-7.7, 7.14, 41.8], [-3.48, 4.4, 40.53], [-4.45, 7.14, 40.54], [-11.72, 2.82, 39.47], [-1.39, 4.37, 38.34], [-6.53, 7.16, 38.34], [-4.5, 4.37, 37.24], [-3.42, 7.16, 37.25], [-2.33, 2.84, 36.04], [-0.29, 4.45, 35.03], [-7.49, 7.18, 35.23], [-3.34, 4.48, 33.83], [-4.51, 7.42, 33.54], [-11.7, 2.89, 32.94], [-1.39, 4.18, 31.68], [-7.12, 7.06, 31.87], [-7.51, 9.96, 43.92], [-6.64, 1.58, 43.92], [-5.52, 8.72, 42.53], [-3.34, 10.31, 41.79], [-10.81, 1.24, 41.8], [-6.58, 10.3, 40.53], [-7.55, 1.24, 40.54], [-2.41, 8.72, 39.47], [-4.5, 10.27, 38.34], [-9.63, 1.26, 38.34], [-7.6, 10.27, 37.24], [-6.53, 1.26, 37.25], [-5.41, 8.77, 36.1], [-3.28, 10.19, 34.88], [-10.77, 1.36, 35.09], [-6.52, 10.36, 34.01], [-7.67, 1.29, 33.87], [-2.45, 8.97, 32.19], [-4.93, 10.08, 31.55], [-9.8, 1.17, 31.84]], "largest_force_eV_per_A": 0.05}, "run_times": ["structure search with the learned potential PET-MAD and D3 (224 atoms): 541 s on 16 vCPUs (AMD EPYC).", "r²SCAN+rVV10 potentials and edges of a bulk crystal in our DFT code (4 atoms): 4 s on 16 vCPUs (AMD EPYC).", "HSE06 band edges of a bulk crystal in our DFT code (4 atoms): 7 s on 16 vCPUs (AMD EPYC).", "r²SCAN+rVV10 relaxation of a slab in our DFT code, 5 runs (80 to 224 atoms): 100 to 1,272 s each on 16 vCPUs (AMD EPYC).", "r²SCAN+rVV10 single point of a slab in our DFT code, 2 runs (224 atoms): 259 to 260 s each on 60 vCPUs (AMD EPYC).", "r²SCAN+rVV10 single point of a slab in our DFT code, 3 runs (80 to 144 atoms): 95 to 386 s each on 16 vCPUs (AMD EPYC)."]}